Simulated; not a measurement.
{"formula": "SrMg3GeN4", "space_group": "I4_1/a", "property": "Bader charges", "method": {"name": "r²SCAN, with Bader's analysis of the density", "program": "our DFT code", "known_error": "In our tests on over 100 crystals, our DFT code's and VASP's mean charges of an element differed by 0.01 e in the median, and by about 0.3 e at most, in perchlorates, where our DFT code's match a calculation with all the electrons."}, "notes": ["Sites are numbered by element in the order of the structure's list, and are given only where an element's atoms differ by 0.05 e or more.", "A Bader charge is not an oxidation state: in a salt it's usually smaller, and in an alloy it also counts how the atoms share the space.", "Our own script averages the atoms' charges, and gives any maximum of the density on a bond between two like atoms of a non-metal or metalloid to those atoms.", "The remaining notes are on the crystal's structure and ground state.", "The gap in r²SCAN is typically 20 to 30% too narrow, by our tests."], "values": {"mean_charges_e": {"Sr": 1.5, "Mg": 1.68, "Ge": 1.92, "N": -2.12}, "charges_of_unlike_sites_e": {"N1": -2.12, "N2": -2.1, "N3": -2.17, "N4": -2.08}, "mean_basin_volumes_Å3": {"Sr": 17.0, "Mg": 5.3, "Ge": 9.4, "N": 18.8}}, "structure": {"origin_choice": 2, "cell": {"a": 11.748, "c": 13.62}, "sites": [["Sr", "16f", 0.2417, 0.0061, 0.3192], ["Mg", "16f", 0.0108, 0.3975, 0.8177], ["Mg", "16f", 0.0225, 0.4096, 0.5605], ["Mg", "16f", 0.0257, 0.4066, 0.0625], ["Ge", "16f", 0.0314, 0.4221, 0.3083], ["N", "16f", 0.056, 0.091, 0.4238], ["N", "16f", 0.0615, 0.0777, 0.1955], ["N", "16f", 0.0793, 0.0771, 0.6856], ["N", "16f", 0.087, 0.0839, 0.945]], "relaxed_in": "r²SCAN", "starting_structure": "a guess, made by putting other elements into another crystal's structure, and relaxing or resizing it with learned potentials"}, "ground_state": {"method": "r²SCAN", "program": "our DFT code", "energy_above_hull_meV_per_atom": 0, "magnetic_order": "none"}, "run_times": {"this_property": ["Our DFT code, r²SCAN single point with Bader charges (72 atoms, 4×4×4 k-mesh): 31 s on 16 vCPUs (AMD EPYC)."]}}